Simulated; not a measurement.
{"formula": "Mg2AlGe", "space_group": "P2_1/m", "property": "orbital make-up of the electronic states", "method": {"name": "r²SCAN, with Löwdin's projections of the states", "program": "our DFT code", "known_error": "In our tests on 61 crystals, our DFT code and VASP agreed within 0.05 eV on a centre and 1 point on a share nine times in ten, but another choice of orbitals often changes a share by 10 to 60% of itself, and typically moves a centre by 0.1 eV, or by 0.3 for an early metal's d and 0.7 for a metal's p."}, "notes": ["Our DFT code projects the states on free atoms' orbitals, made orthogonal by Löwdin's method, and our own script averages over energy, so counts and shares are approximate.", "A shell's centre is the mean energy of the middle 80% of its filled states, over all its element's atoms, and its marks are the means around their 10% and 90% points. Its count includes its share of the bonds, so a formally empty shell has one too.", "Energies are from the Fermi level, and states are counted down to −17 eV. A shell may have gaps between its marks, so its centre is a mean and needn't be a level. Weight in a distant band can pull a mark far out, and the centre too.", "Densities of states are of both spins, and are converged to about 5%, except beside narrow peaks and in dips. Those at the Fermi level are averaged over about 0.1 eV, so beside a steep edge they take in its tail.", "The rest of the states lies in shells that aren't named, such as most elements' outer s, or in no orbital, as between the atoms. Most metals' empty p shells aren't projected on, so their neighbours' counts and shares take in part of that weight."], "caution": "The crystal's structure or ground state is in some doubt; see the notes after the results.", "structure": {"cell": {"a": 5.785, "b": 3.952, "c": 6.861, "beta": 100.72}, "sites": [["Mg", "2e", 0.107, 0.25, 0.3715], ["Mg", "2e", 0.7098, 0.25, 0.9125], ["Al", "2e", 0.5897, 0.25, 0.3682], ["Ge", "2e", 0.2005, 0.25, 0.7944]], "relaxed_in": "r²SCAN", "starting_structure": "a guess, made by putting other elements into a known structure and scaling its cell"}, "values": {"filled_shells": {"Al 3p": {"electrons_per_atom": 2.6, "centre_eV": -3.58, "lower_mark_eV": -8.7, "upper_mark_eV": -0.7}, "Ge 4s": {"electrons_per_atom": 1.6, "centre_eV": -8.76, "lower_mark_eV": -10.5, "upper_mark_eV": -3.6}, "Ge 4p": {"electrons_per_atom": 3.9, "centre_eV": -3.09, "lower_mark_eV": -6.0, "upper_mark_eV": -1.0}}, "states_at_the_fermi_level_per_eV_per_atom": 0.21, "mean_states_per_eV_per_atom_in_ranges_from_the_fermi_level": {"−1.5 to 0 eV": 0.31, "−0.3 to 0 eV": 0.19, "0 to 0.3 eV": 0.25, "0 to 1.5 eV": 0.33}, "shares_at_the_fermi_level_percent": {"Al 3p": 37, "Ge 4p": 25, "Ge 4s": 3, "the rest": 36}, "states_at_the_fermi_level_per_eV_per_atom_of_its_element": {"Al 3p": 0.3, "Ge 4s": 0.022, "Ge 4p": 0.21}}, "ground_state": {"method": "r²SCAN", "program": "our DFT code", "energy_above_hull_meV_per_atom": 172, "magnetic_order": "none"}, "notes_on_the_results": {"notes": ["Within 1.5 eV of the Fermi level the density of states, per eV and atom and averaged over about 0.1 eV, is highest (0.44) at −1.30 eV. Within 1.5 eV of the Fermi level it is lowest (0.19) at −0.15 eV.", "The remaining notes are on the crystal's structure and ground state.", "The crystal's relaxation moved far from the starting structure."]}, "run_times": {"this_property": ["Our DFT code, r²SCAN single point with density of states (8 atoms, 324 k-points, 2,040-point k-mesh for the density of states): 23 s on 16 vCPUs (Intel Xeon)."]}}